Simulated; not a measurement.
{"formula": "Rb4PdAs2S8", "space_group": "P-1", "property": "orbital make-up of the electronic states", "method": {"name": "r²SCAN+rVV10, with Löwdin's projections of the states", "program": "our DFT code", "known_error": "In our tests on 61 crystals, our DFT code and VASP agreed within 0.05 eV on a centre and 1 point on a share nine times in ten, but another choice of orbitals often changes a share by 10 to 60% of itself, and typically moves a centre by 0.1 eV, or by 0.3 for an early metal's d and 0.7 for a metal's p."}, "notes": ["Our DFT code projects the states on free atoms' orbitals, made orthogonal by Löwdin's method, and our own script averages over energy, so counts and shares are approximate.", "A shell's centre is the mean energy of the middle 80% of its filled states, over all its element's atoms, and its marks are the means around their 10% and 90% points. Its count includes its share of the bonds, so a formally empty shell has one too.", "Energies are from the valence-band top, and states are counted down to −12 eV, or −17 for Rb 4p, As 4s, As 4p and S 3p. A shell may have gaps between its marks, so its centre is a mean and needn't be a level. Weight in a distant band can pull a mark far out, and the centre too.", "The shares of the highest filled and the lowest empty state are means over any states that are degenerate with them. Those within 0.3 eV can differ, since a flatter band nearby can outweigh that state.", "The rest of the states lies in shells that aren't named, such as most elements' outer s, or in no orbital, as between the atoms. Most metals' empty p shells aren't projected on, so their neighbours' counts and shares take in part of that weight.", "These states are calculated without spin–orbit coupling, which would split Rb 4p.", "The remaining notes are on the crystal's structure and ground state.", "The gap in r²SCAN+rVV10 is typically 20 to 30% too narrow, by our tests."], "structure": {"cell": {"a": 6.644, "b": 7.07, "c": 9.283, "alpha": 88, "beta": 78.1, "gamma": 83.79}, "sites": [["Rb", "2i", 0.2665, 0.7804, 0.5077], ["Rb", "2i", 0.3047, 0.3216, 0.1287], ["Pd", "1a", 0, 0, 0], ["As", "2i", 0.1619, 0.2752, 0.7329], ["S", "2i", 0.1507, 0.8112, 0.1712], ["S", "2i", 0.2305, 0.2671, 0.4972], ["S", "2i", 0.2147, 0.5386, 0.8155], ["S", "2i", 0.3171, 0.0305, 0.8377]], "relaxed_in": "r²SCAN+rVV10", "starting_structure": "a guess, made by putting other elements into another crystal's structure, and relaxing or resizing it with learned potentials"}, "values": {"filled_shells": {"Rb 4p": {"electrons_per_atom": 6.0, "centre_eV": -10.11, "lower_mark_eV": -10.3, "upper_mark_eV": -9.9}, "Pd 4d": {"electrons_per_atom": 8.9, "centre_eV": -2.11, "lower_mark_eV": -4.6, "upper_mark_eV": -0.3}, "As 4s": {"electrons_per_atom": 1.4, "centre_eV": -12.76, "lower_mark_eV": -15.4, "upper_mark_eV": -8.0}, "As 4p": {"electrons_per_atom": 2.7, "centre_eV": null, "lower_mark_eV": null, "upper_mark_eV": -3.4}, "S 3p": {"electrons_per_atom": 4.7, "centre_eV": -2.0, "lower_mark_eV": -5.2, "upper_mark_eV": -0.4}}, "shares_within_0.3_eV_of_the_valence_band_top_percent": {"S 3p": 69, "Pd 4d": 29, "the rest": 2}, "shares_within_0.3_eV_of_the_conduction_band_bottom_percent": {"S 3p": 53, "Pd 4d": 30, "As 4s": 2, "As 4p": 2, "the rest": 13}, "shares_of_the_highest_filled_state_percent": {"S 3p": 75, "Pd 4d": 23, "the rest": 2}, "shares_of_the_lowest_empty_state_percent": {"S 3p": 51, "Pd 4d": 30, "As 4s": 3, "As 4p": 2, "the rest": 13}}, "ground_state": {"method": "r²SCAN+rVV10", "program": "our DFT code", "energy_above_hull_meV_per_atom": 0, "magnetic_order": "none"}, "notes_on_the_results": {"notes": ["Part of As 4p lies far down, among the s bands, which pull its lower mark down to −12.6 eV, and can pull its centre too, which comes out at −6.75 eV, so neither is given as a value.", "The highest energy at which Rb 4p holds most of the states is −9.87 eV, and the next band begins 1.20 eV above that."]}, "run_times": {"this_property": ["Our DFT code, r²SCAN+rVV10 single point with density of states (15 atoms, 48 k-points, 432-point k-mesh for the density of states): 69 s on 16 vCPUs (Intel Xeon)."]}}